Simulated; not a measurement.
{"series": "Selective deposition: each precursor on a layer of SiMe₃(NMe₂) [(dimethylamino)trimethylsilane] on amorphous SiO₂ with 4.1 OH per nm²", "what_changes": "the precursor", "about": "These values are gathered from the members' own records, and the series may have further members that aren't given here. A pair of members is compared in the methods that have both. The methods disagree on it if two put it in opposite orders, each by more than any stated margin, and it's otherwise too close to tell if one is within that margin. Signs are counted likewise. A percentage is null where the mean size is within the margin. Agreement between methods doesn't show that they're right.", "quantities": [{"quantity": "the whole precursor's adsorption energy on the full layer, in eV", "methods_and_checks": ["Plane-wave PAW DFT on slabs in the DFT code. Learned potentials proposed the structures, r²SCAN+rVV10 converged them, and any other method is a single point on those. Energies have no zero-point terms. Each member has the fastest of its searched reactions, by transition-state theory at 250 °C and 10 Pa, so the sort can change along the series. A product can fall back until its by-product leaves, or until a further step uses it up, which is assumed to take a second. An H atom that splits off an arriving molecule on a metal is assumed not to return. The layer is one packing in a small periodic cell, on an ideal slab, and a missing molecule repeats in every cell. A real layer has a range of gaps, and boundaries and dirt, and can spread aside to make room. A co-reactant can also change it, as by hydrolysing a silane's remaining ligands. So these numbers don't say whether a real film grows. No barrier in a layer has been checked against a measurement. Forty cases on layers were searched again, from another seed and with twice the effort. In r²SCAN+rVV10, 76 bound states moved by 0.06 eV on average (5% of the binding), and three were lower by 0.2 to 0.9 eV. 126 reactions' tops moved by 0.15 eV (13% of their mean distance from the gas's level): 12 were lower by 0.2 to 1.3 eV, and 14 higher by 0.2 to 1.0. So the fastest rate at 250 °C moved over a hundredfold on 17 of 75 faces. Both searches share their potentials and their rules for sites, and can miss the same path. These are calculated steps on ideal slabs, and no forecast of whether or where a film grows, even where the methods agree. A rule that we built on such steps called 22 of 50 published cases of selective deposition rightly (44%), where always saying “no selectivity” gets 25."], "members": [{"member": "Al(iBu)₃ [triisobutylaluminium]", "r²SCAN+rVV10": -0.7, "rev-vdW-DF2": -0.66, "optB88-vdW": -1.01, "HSE06-D3(BJ)": -0.81, "ωB97M-V": -0.83}, {"member": "AlCl₃ [aluminium trichloride]", "r²SCAN+rVV10": -0.84, "rev-vdW-DF2": -0.71, "optB88-vdW": -0.89, "HSE06-D3(BJ)": -0.96, "ωB97M-V": -0.87}, {"member": "AlEt₃ [triethylaluminium]", "r²SCAN+rVV10": -0.7, "rev-vdW-DF2": -0.59, "optB88-vdW": -0.87, "HSE06-D3(BJ)": -0.75}, {"member": "AlHMe₂ [hydridodimethylaluminium]", "r²SCAN+rVV10": -0.81, "rev-vdW-DF2": -0.52, "HSE06-D3(BJ)": -0.71, "ωB97M-V": -0.92}, {"member": "AlH₃(NMe₃) [trihydrido(trimethylamine)aluminium]", "r²SCAN+rVV10": -0.43, "rev-vdW-DF2": -0.39, "optB88-vdW": -0.6, "HSE06-D3(BJ)": -0.48, "ωB97M-V": -0.51}, {"member": "AlMe₂(OiPr) [isopropoxodimethylaluminium]", "r²SCAN+rVV10": -0.66, "rev-vdW-DF2": -0.52, "optB88-vdW": -0.81, "HSE06-D3(BJ)": -0.7, "ωB97M-V": -0.75}, {"member": "AlMe₃ [trimethylaluminium]", "r²SCAN+rVV10": -0.56, "rev-vdW-DF2": -0.47, "optB88-vdW": -0.68, "HSE06-D3(BJ)": -0.61}, {"member": "Co(CO)₃(NO) [tricarbonyl(nitrosyl)cobalt]", "r²SCAN+rVV10": -0.47, "rev-vdW-DF2": -0.37, "optB88-vdW": -0.64, "HSE06-D3(BJ)": -0.48, "ωB97M-V": -0.53}, {"member": "Co(iPr-amd)₂ [bis(N,N'-diisopropylacetamidinato)cobalt]", "r²SCAN+rVV10": -0.8, "rev-vdW-DF2": -0.72, "optB88-vdW": -1.17, "HSE06-D3(BJ)": -0.86, "ωB97M-V": -0.96}, {"member": "CoCp(CO)₂ [dicarbonyl(cyclopentadienyl)cobalt]", "r²SCAN+rVV10": -0.54, "rev-vdW-DF2": -0.46, "optB88-vdW": -0.71, "HSE06-D3(BJ)": -0.54}, {"member": "CoCp₂ [bis(cyclopentadienyl)cobalt]", "r²SCAN+rVV10": -0.52, "rev-vdW-DF2": -0.45, "optB88-vdW": -0.71, "HSE06-D3(BJ)": -0.53}, {"member": "Cu(dmap)₂ [bis(1-dimethylamino-2-propoxo)copper]", "r²SCAN+rVV10": -0.7, "rev-vdW-DF2": -0.61, "optB88-vdW": -1.01, "HSE06-D3(BJ)": -0.76}, {"member": "Cu(hfac)₂ [bis(hexafluoroacetylacetonato)copper]", "r²SCAN+rVV10": -0.87, "rev-vdW-DF2": -0.69, "optB88-vdW": -1.16, "HSE06-D3(BJ)": -0.75}, {"member": "GaCl₃ [gallium trichloride]", "r²SCAN+rVV10": -0.68, "rev-vdW-DF2": -0.54, "optB88-vdW": -0.73, "HSE06-D3(BJ)": -0.76, "ωB97M-V": -0.68}, {"member": "GaMe₃ [trimethylgallium]", "r²SCAN+rVV10": -0.52, "rev-vdW-DF2": -0.4, "optB88-vdW": -0.69, "HSE06-D3(BJ)": -0.53}, {"member": "Hf(MeCp)₂Me(OMe) [methoxo(methyl)bis(methylcyclopentadienyl)hafnium]", "r²SCAN+rVV10": -0.7, "optB88-vdW": -0.97, "ωB97M-V": -0.84}, {"member": "Hf(MeCp)₂Me₂ [dimethylbis(methylcyclopentadienyl)hafnium]", "r²SCAN+rVV10": -0.63, "rev-vdW-DF2": -0.59, "optB88-vdW": -0.88, "HSE06-D3(BJ)": -0.72}, {"member": "Hf(NEtMe)₄ [tetrakis(ethylmethylamido)hafnium]", "optB88-vdW": -1.07, "HSE06-D3(BJ)": -0.77, "ωB97M-V": -0.9}, {"member": "Hf(NO₃)₄ [tetrakis(nitrato)hafnium]", "r²SCAN+rVV10": -0.72, "rev-vdW-DF2": -0.57, "optB88-vdW": -0.93, "HSE06-D3(BJ)": -0.65}, {"member": "Hf(OiPr)₄ [tetraisopropoxohafnium]", "r²SCAN+rVV10": -0.83, "rev-vdW-DF2": -0.77, "optB88-vdW": -1.18, "HSE06-D3(BJ)": -0.91, "ωB97M-V": -0.94}, {"member": "Hf(OtBu)₄ [tetrakis(tert-butoxo)hafnium]", "r²SCAN+rVV10": -0.82, "optB88-vdW": -1.2, "HSE06-D3(BJ)": -0.89, "ωB97M-V": -0.94}, {"member": "HfCp(NMe₂)₃ [(cyclopentadienyl)tris(dimethylamido)hafnium]", "r²SCAN+rVV10": -0.64, "rev-vdW-DF2": -0.53, "optB88-vdW": -0.93, "HSE06-D3(BJ)": -0.68, "ωB97M-V": -0.77}, {"member": "HfCp(OMe)₃ [(cyclopentadienyl)trimethoxohafnium]", "optB88-vdW": -0.97, "HSE06-D3(BJ)": -0.77, "ωB97M-V": -0.85}, {"member": "HfCpCl₃ [trichloro(cyclopentadienyl)hafnium]", "r²SCAN+rVV10": -0.57, "rev-vdW-DF2": -0.49, "optB88-vdW": -0.76, "HSE06-D3(BJ)": -0.66, "ωB97M-V": -0.69}, {"member": "HfCp₂Cl₂ [dichlorobis(cyclopentadienyl)hafnium]", "r²SCAN+rVV10": -0.63, "rev-vdW-DF2": -0.55, "optB88-vdW": -0.85, "HSE06-D3(BJ)": -0.73, "ωB97M-V": -0.76}, {"member": "HfCp₂Me₂ [bis(cyclopentadienyl)dimethylhafnium]", "rev-vdW-DF2": -0.5, "optB88-vdW": -0.8, "HSE06-D3(BJ)": -0.65, "ωB97M-V": -0.71}, {"member": "HfI₄ [hafnium tetraiodide]", "r²SCAN+rVV10": -0.44, "rev-vdW-DF2": -0.37, "optB88-vdW": -0.63, "HSE06-D3(BJ)": -0.67, "ωB97M-V": -0.56}, {"member": "InCp [(cyclopentadienyl)indium]", "r²SCAN+rVV10": -0.44, "rev-vdW-DF2": -0.38, "HSE06-D3(BJ)": -0.48, "ωB97M-V": -0.52}, {"member": "InMe₃ [trimethylindium]", "r²SCAN+rVV10": -0.61, "rev-vdW-DF2": -0.43, "HSE06-D3(BJ)": -0.61, "ωB97M-V": -0.71}, {"member": "Ir(MeCp)(chd) [(1,3-cyclohexadiene)(methylcyclopentadienyl)iridium]", "r²SCAN+rVV10": -0.63, "rev-vdW-DF2": -0.53, "optB88-vdW": -0.84, "HSE06-D3(BJ)": -0.68, "ωB97M-V": -0.76}, {"member": "Ir(acac)₃ [tris(acetylacetonato)iridium]", "r²SCAN+rVV10": -0.85, "optB88-vdW": -1.24, "HSE06-D3(BJ)": -0.97, "ωB97M-V": -1.01}, {"member": "Mn(iPr-amd)₂ [bis(N,N'-diisopropylacetamidinato)manganese]", "r²SCAN+rVV10": -0.86, "rev-vdW-DF2": -0.76, "optB88-vdW": -1.29, "HSE06-D3(BJ)": -0.93, "ωB97M-V": -1.07}, {"member": "Mo(CO)₆ [hexacarbonylmolybdenum]", "r²SCAN+rVV10": -0.55, "rev-vdW-DF2": -0.46, "optB88-vdW": -0.73, "ωB97M-V": -0.6}, {"member": "Mo(C₆H₆)₂ [bis(benzene)molybdenum]", "r²SCAN+rVV10": -0.6, "rev-vdW-DF2": -0.52, "optB88-vdW": -0.81, "HSE06-D3(BJ)": -0.65, "ωB97M-V": -0.72}, {"member": "Mo(MeCp)(CO)₂(NO) [dicarbonyl(methylcyclopentadienyl)(nitrosyl)molybdenum]", "r²SCAN+rVV10": -0.57, "rev-vdW-DF2": -0.5, "optB88-vdW": -0.77, "HSE06-D3(BJ)": -0.65, "ωB97M-V": -0.67}, {"member": "Mo(NtBu)₂(NMe₂)₂ [bis(tert-butylimido)bis(dimethylamido)molybdenum]", "r²SCAN+rVV10": -0.67, "rev-vdW-DF2": -0.54, "optB88-vdW": -1.01, "HSE06-D3(BJ)": -0.73, "ωB97M-V": -0.83}, {"member": "Mo(PhEt)₂ [bis(ethylbenzene)molybdenum]", "r²SCAN+rVV10": -0.72, "rev-vdW-DF2": -0.61, "optB88-vdW": -0.97, "HSE06-D3(BJ)": -0.76}, {"member": "MoCl₅ [molybdenum pentachloride]", "r²SCAN+rVV10": -0.56, "rev-vdW-DF2": -0.51, "optB88-vdW": -0.76, "HSE06-D3(BJ)": -0.73}, {"member": "MoCp₂H₂ [bis(cyclopentadienyl)dihydridomolybdenum]", "r²SCAN+rVV10": -0.59, "rev-vdW-DF2": -0.52, "HSE06-D3(BJ)": -0.64, "ωB97M-V": -0.72}, {"member": "MoF₆ [molybdenum hexafluoride]", "r²SCAN+rVV10": -0.36, "rev-vdW-DF2": -0.27, "optB88-vdW": -0.45, "HSE06-D3(BJ)": -0.37}, {"member": "MoOCl₄ [tetrachlorooxomolybdenum]", "r²SCAN+rVV10": -0.5, "rev-vdW-DF2": -0.45, "optB88-vdW": -0.68, "HSE06-D3(BJ)": -0.63}, {"member": "MoOF₄ [tetrafluorooxomolybdenum]", "r²SCAN+rVV10": -0.51, "rev-vdW-DF2": -0.4, "HSE06-D3(BJ)": -0.54, "ωB97M-V": -0.49}, {"member": "MoO₂Br₂ [dibromodioxomolybdenum]", "r²SCAN+rVV10": -0.46, "rev-vdW-DF2": -0.37, "optB88-vdW": -0.59, "HSE06-D3(BJ)": -0.64, "ωB97M-V": -0.51}, {"member": "MoO₂Cl₂ [dichlorodioxomolybdenum]", "r²SCAN+rVV10": -0.44, "rev-vdW-DF2": -0.37, "optB88-vdW": -0.57, "HSE06-D3(BJ)": -0.59, "ωB97M-V": -0.48}, {"member": "Ni(dmap)₂ [bis(1-dimethylamino-2-propoxo)nickel]", "r²SCAN+rVV10": -0.6, "rev-vdW-DF2": -0.56, "optB88-vdW": -0.89, "HSE06-D3(BJ)": -0.68, "ωB97M-V": -0.7}, {"member": "NiCp₂ [bis(cyclopentadienyl)nickel]", "r²SCAN+rVV10": -0.55, "rev-vdW-DF2": -0.48, "optB88-vdW": -0.75}, {"member": "Ru(C₆H₆)(chd) [(benzene)(1,3-cyclohexadiene)ruthenium]", "r²SCAN+rVV10": -0.64, "rev-vdW-DF2": -0.55, "optB88-vdW": -0.85, "HSE06-D3(BJ)": -0.68, "ωB97M-V": -0.77}, {"member": "Ru(EtCp)(NC₄H₄) [(ethylcyclopentadienyl)(pyrrolyl)ruthenium]", "rev-vdW-DF2": -0.54, "optB88-vdW": -0.85, "HSE06-D3(BJ)": -0.68, "ωB97M-V": -0.75}, {"member": "Ru(EtCp)(dmpd) [(2,4-dimethylpentadienyl)(ethylcyclopentadienyl)ruthenium]", "rev-vdW-DF2": -0.47, "HSE06-D3(BJ)": -0.61}, {"member": "Ru(EtCp)₂ [bis(ethylcyclopentadienyl)ruthenium]", "r²SCAN+rVV10": -0.65, "rev-vdW-DF2": -0.56, "optB88-vdW": -0.87, "HSE06-D3(BJ)": -0.69}, {"member": "Ru(acac)₂(CO)₂ [bis(acetylacetonato)dicarbonylruthenium]", "r²SCAN+rVV10": -0.81, "optB88-vdW": -1.16, "HSE06-D3(BJ)": -0.9, "ωB97M-V": -0.94}, {"member": "Ru(acac)₃ [tris(acetylacetonato)ruthenium]", "r²SCAN+rVV10": -0.86, "optB88-vdW": -1.24, "HSE06-D3(BJ)": -0.96}, {"member": "Ru(chd)(CO)₃ [tricarbonyl(1,3-cyclohexadiene)ruthenium]", "r²SCAN+rVV10": -0.55, "rev-vdW-DF2": -0.44, "optB88-vdW": -0.75, "HSE06-D3(BJ)": -0.57, "ωB97M-V": -0.64}, {"member": "Ru(cymene)(chd) [(1,3-cyclohexadiene)(p-cymene)ruthenium]", "r²SCAN+rVV10": -0.68, "optB88-vdW": -0.99, "HSE06-D3(BJ)": -0.73, "ωB97M-V": -0.87}, {"member": "Ru(dmbd)(CO)₃ [tricarbonyl(2,3-dimethylbutadiene)ruthenium]", "r²SCAN+rVV10": -0.56, "rev-vdW-DF2": -0.51, "optB88-vdW": -0.77, "HSE06-D3(BJ)": -0.61, "ωB97M-V": -0.64}, {"member": "RuCpEt(CO)₂ [dicarbonyl(cyclopentadienyl)(ethyl)ruthenium]", "r²SCAN+rVV10": -0.6, "rev-vdW-DF2": -0.49, "optB88-vdW": -0.84, "ωB97M-V": -0.71}, {"member": "RuCp₂ [bis(cyclopentadienyl)ruthenium]", "r²SCAN+rVV10": -0.54, "rev-vdW-DF2": -0.45, "optB88-vdW": -0.72, "HSE06-D3(BJ)": -0.56, "ωB97M-V": -0.65}, {"member": "RuO₄ [ruthenium tetroxide]", "r²SCAN+rVV10": -0.45, "rev-vdW-DF2": -0.19, "optB88-vdW": -0.43, "HSE06-D3(BJ)": -0.4}, {"member": "Si(NCO)₄ [tetrakis(isocyanato)silane]", "rev-vdW-DF2": -0.6, "optB88-vdW": -0.97, "HSE06-D3(BJ)": -0.77, "ωB97M-V": -0.87}, {"member": "Si(OH)(OtBu)₃ [tris(tert-butoxy)(hydroxy)silane]", "rev-vdW-DF2": -0.68, "optB88-vdW": -1.04, "HSE06-D3(BJ)": -0.8, "ωB97M-V": -0.83}, {"member": "SiH(NMe₂)₃ [tris(dimethylamino)silane]", "rev-vdW-DF2": -0.56, "optB88-vdW": -0.85, "HSE06-D3(BJ)": -0.67, "ωB97M-V": -0.73}, {"member": "SiH₂(NEt₂)₂ [bis(diethylamino)silane]", "r²SCAN+rVV10": -0.66, "optB88-vdW": -0.92, "HSE06-D3(BJ)": -0.69}, {"member": "SiH₂I₂ [diiodosilane]", "r²SCAN+rVV10": -0.42, "rev-vdW-DF2": -0.39, "HSE06-D3(BJ)": -0.61, "ωB97M-V": -0.5}, {"member": "Si₂Cl₆ [hexachlorodisilane]", "r²SCAN+rVV10": -0.5, "rev-vdW-DF2": -0.46, "optB88-vdW": -0.73, "HSE06-D3(BJ)": -0.64, "ωB97M-V": -0.6}, {"member": "Ta(NMe₂)₅ [pentakis(dimethylamido)tantalum]", "r²SCAN+rVV10": -0.66, "rev-vdW-DF2": -0.59, "optB88-vdW": -0.94, "HSE06-D3(BJ)": -0.72, "ωB97M-V": -0.76}, {"member": "Ta(NtBu)(NMe₂)₃ [(tert-butylimido)tris(dimethylamido)tantalum]", "r²SCAN+rVV10": -0.67, "rev-vdW-DF2": -0.59, "optB88-vdW": -0.94, "HSE06-D3(BJ)": -0.76}, {"member": "TaCl₅ [tantalum pentachloride]", "r²SCAN+rVV10": -0.53, "rev-vdW-DF2": -0.48, "optB88-vdW": -0.73, "HSE06-D3(BJ)": -0.69}, {"member": "TiBr₄ [titanium tetrabromide]", "r²SCAN+rVV10": -0.47, "rev-vdW-DF2": -0.41, "optB88-vdW": -0.66, "HSE06-D3(BJ)": -0.68, "ωB97M-V": -0.56}, {"member": "TiI₄ [titanium tetraiodide]", "r²SCAN+rVV10": -0.47, "rev-vdW-DF2": -0.42, "optB88-vdW": -0.64, "HSE06-D3(BJ)": -0.7, "ωB97M-V": -0.56}, {"member": "W(CO)₆ [hexacarbonyltungsten]", "r²SCAN+rVV10": -0.55, "rev-vdW-DF2": -0.47, "HSE06-D3(BJ)": -0.64, "ωB97M-V": -0.61}, {"member": "WCl₅ [tungsten pentachloride]", "r²SCAN+rVV10": -0.57, "rev-vdW-DF2": -0.45, "optB88-vdW": -0.73, "HSE06-D3(BJ)": -0.72}, {"member": "WF₆ [tungsten hexafluoride]", "r²SCAN+rVV10": -0.34, "rev-vdW-DF2": -0.26, "optB88-vdW": -0.43, "HSE06-D3(BJ)": -0.39, "ωB97M-V": -0.34}, {"member": "Y(MeCp)₃ [tris(methylcyclopentadienyl)yttrium]", "r²SCAN+rVV10": -0.76, "rev-vdW-DF2": -0.69, "optB88-vdW": -1.04, "HSE06-D3(BJ)": -0.81}, {"member": "ZnEt₂ [diethylzinc]", "rev-vdW-DF2": -0.45, "optB88-vdW": -0.7, "HSE06-D3(BJ)": -0.59, "ωB97M-V": -0.63}, {"member": "Zr(NMe₂)₄ [tetrakis(dimethylamido)zirconium]", "rev-vdW-DF2": -0.61, "optB88-vdW": -1.01, "HSE06-D3(BJ)": -0.77, "ωB97M-V": -0.88}, {"member": "ZrCl₄ [zirconium tetrachloride]", "r²SCAN+rVV10": -0.56, "rev-vdW-DF2": -0.43, "optB88-vdW": -0.69, "HSE06-D3(BJ)": -0.7, "ωB97M-V": -0.65}, {"member": "ZrCp(NMe₂)₃ [(cyclopentadienyl)tris(dimethylamido)zirconium]", "r²SCAN+rVV10": -0.67, "rev-vdW-DF2": -0.6, "optB88-vdW": -0.95}]}, {"quantity": "the energy of the fastest reaction's top on the full layer, from the reactants, in eV"}, {"quantity": "the whole precursor's adsorption energy on the layer with one molecule missing, in eV", "methods_and_checks": ["Plane-wave PAW DFT on slabs in the DFT code. Learned potentials proposed the structures, r²SCAN+rVV10 converged them, and any other method is a single point on those. Energies have no zero-point terms. Each member has the fastest of its searched reactions, by transition-state theory at 250 °C and 10 Pa, so the sort can change along the series. A product can fall back until its by-product leaves, or until a further step uses it up, which is assumed to take a second. An H atom that splits off an arriving molecule on a metal is assumed not to return. The layer is one packing in a small periodic cell, on an ideal slab, and a missing molecule repeats in every cell. A real layer has a range of gaps, and boundaries and dirt, and can spread aside to make room. A co-reactant can also change it, as by hydrolysing a silane's remaining ligands. So these numbers don't say whether a real film grows. No barrier in a layer has been checked against a measurement. Forty cases on layers were searched again, from another seed and with twice the effort. In r²SCAN+rVV10, 76 bound states moved by 0.06 eV on average (5% of the binding), and three were lower by 0.2 to 0.9 eV. 126 reactions' tops moved by 0.15 eV (13% of their mean distance from the gas's level): 12 were lower by 0.2 to 1.3 eV, and 14 higher by 0.2 to 1.0. So the fastest rate at 250 °C moved over a hundredfold on 17 of 75 faces. Both searches share their potentials and their rules for sites, and can miss the same path. These are calculated steps on ideal slabs, and no forecast of whether or where a film grows, even where the methods agree. A rule that we built on such steps called 22 of 50 published cases of selective deposition rightly (44%), where always saying “no selectivity” gets 25."], "members": [{"member": "Al(iBu)₃ [triisobutylaluminium]", "r²SCAN+rVV10": -1.08, "rev-vdW-DF2": -0.89, "optB88-vdW": -1.35, "HSE06-D3(BJ)": -1.11, "ωB97M-V": -1.23}, {"member": "AlCl₃ [aluminium trichloride]", "r²SCAN+rVV10": -1.5, "rev-vdW-DF2": -1.29, "optB88-vdW": -1.48, "HSE06-D3(BJ)": -1.53, "ωB97M-V": -1.5}, {"member": "AlEt₃ [triethylaluminium]", "r²SCAN+rVV10": -1.08, "rev-vdW-DF2": -0.89, "optB88-vdW": -1.2, "HSE06-D3(BJ)": -1.07, "ωB97M-V": -1.15}, {"member": "AlHMe₂ [hydridodimethylaluminium]", "r²SCAN+rVV10": -0.99, "rev-vdW-DF2": -0.83, "optB88-vdW": -1.0, "HSE06-D3(BJ)": -0.98, "ωB97M-V": -0.98}, {"member": "AlH₃(NMe₃) [trihydrido(trimethylamine)aluminium]", "rev-vdW-DF2": -0.6, "optB88-vdW": -0.83, "HSE06-D3(BJ)": -0.68, "ωB97M-V": -0.67}, {"member": "AlMe₂(OiPr) [isopropoxodimethylaluminium]", "r²SCAN+rVV10": -1.11, "rev-vdW-DF2": -0.9, "optB88-vdW": -1.19, "HSE06-D3(BJ)": -1.11, "ωB97M-V": -1.15}, {"member": "AlMe₃ [trimethylaluminium]", "r²SCAN+rVV10": -0.96, "optB88-vdW": -0.99, "HSE06-D3(BJ)": -0.95, "ωB97M-V": -0.97}, {"member": "Co(CO)₃(NO) [tricarbonyl(nitrosyl)cobalt]", "r²SCAN+rVV10": -0.61, "rev-vdW-DF2": -0.45, "optB88-vdW": -0.73, "HSE06-D3(BJ)": -0.55}, {"member": "Co(iPr-amd)₂ [bis(N,N'-diisopropylacetamidinato)cobalt]", "r²SCAN+rVV10": -0.82, "rev-vdW-DF2": -0.75, "optB88-vdW": -1.21, "HSE06-D3(BJ)": -0.84, "ωB97M-V": -0.93}, {"member": "CoCp(CO)₂ [dicarbonyl(cyclopentadienyl)cobalt]", "r²SCAN+rVV10": -0.64, "rev-vdW-DF2": -0.59, "optB88-vdW": -0.84, "HSE06-D3(BJ)": -0.68, "ωB97M-V": -0.69}, {"member": "CoCp₂ [bis(cyclopentadienyl)cobalt]", "r²SCAN+rVV10": -0.72, "rev-vdW-DF2": -0.68, "optB88-vdW": -0.94, "HSE06-D3(BJ)": -0.77}, {"member": "Cu(dmap)₂ [bis(1-dimethylamino-2-propoxo)copper]", "r²SCAN+rVV10": -1.11, "rev-vdW-DF2": -0.97, "optB88-vdW": -1.43, "HSE06-D3(BJ)": -1.13, "ωB97M-V": -1.25}, {"member": "Cu(hfac)₂ [bis(hexafluoroacetylacetonato)copper]", "r²SCAN+rVV10": -1.01, "rev-vdW-DF2": -0.83, "optB88-vdW": -1.3, "HSE06-D3(BJ)": -0.89, "ωB97M-V": -1.03}, {"member": "GaCl₃ [gallium trichloride]", "r²SCAN+rVV10": -1.09, "rev-vdW-DF2": -0.86, "optB88-vdW": -1.05, "HSE06-D3(BJ)": -1.11, "ωB97M-V": -1.1}, {"member": "GaMe₃ [trimethylgallium]", "r²SCAN+rVV10": -0.65, "rev-vdW-DF2": -0.48, "optB88-vdW": -0.69, "HSE06-D3(BJ)": -0.63, "ωB97M-V": -0.67}, {"member": "Hf(MeCp)₂Me(OMe) [methoxo(methyl)bis(methylcyclopentadienyl)hafnium]", "r²SCAN+rVV10": -1.0, "rev-vdW-DF2": -0.86, "optB88-vdW": -1.27, "HSE06-D3(BJ)": -1.04, "ωB97M-V": -1.13}, {"member": "Hf(MeCp)₂Me₂ [dimethylbis(methylcyclopentadienyl)hafnium]", "r²SCAN+rVV10": -0.83, "rev-vdW-DF2": -0.8, "optB88-vdW": -1.13, "HSE06-D3(BJ)": -0.96, "ωB97M-V": -0.94}, {"member": "Hf(NEtMe)₄ [tetrakis(ethylmethylamido)hafnium]", "r²SCAN+rVV10": -0.82, "rev-vdW-DF2": -0.75, "optB88-vdW": -1.19, "HSE06-D3(BJ)": -0.92, "ωB97M-V": -0.94}, {"member": "Hf(NO₃)₄ [tetrakis(nitrato)hafnium]", "r²SCAN+rVV10": -1.04, "rev-vdW-DF2": -0.77, "optB88-vdW": -1.15, "HSE06-D3(BJ)": -0.82, "ωB97M-V": -1.07}, {"member": "Hf(OiPr)₄ [tetraisopropoxohafnium]", "r²SCAN+rVV10": -0.89, "rev-vdW-DF2": -0.8, "optB88-vdW": -1.28, "HSE06-D3(BJ)": -0.96, "ωB97M-V": -1.01}, {"member": "Hf(OtBu)₄ [tetrakis(tert-butoxo)hafnium]", "r²SCAN+rVV10": -0.96, "rev-vdW-DF2": -0.82, "optB88-vdW": -1.38, "HSE06-D3(BJ)": -1.01, "ωB97M-V": -1.14}, {"member": "HfCp(NMe₂)₃ [(cyclopentadienyl)tris(dimethylamido)hafnium]", "r²SCAN+rVV10": -0.77, "rev-vdW-DF2": -0.7, "optB88-vdW": -1.03, "HSE06-D3(BJ)": -0.83, "ωB97M-V": -0.85}, {"member": "HfCp(OMe)₃ [(cyclopentadienyl)trimethoxohafnium]", "r²SCAN+rVV10": -0.75, "rev-vdW-DF2": -0.6, "optB88-vdW": -0.98, "HSE06-D3(BJ)": -0.77, "ωB97M-V": -0.85}, {"member": "HfCpCl₃ [trichloro(cyclopentadienyl)hafnium]", "r²SCAN+rVV10": -0.75, "rev-vdW-DF2": -0.68, "optB88-vdW": -0.97, "HSE06-D3(BJ)": -0.87, "ωB97M-V": -0.84}, {"member": "HfCp₂Cl₂ [dichlorobis(cyclopentadienyl)hafnium]", "r²SCAN+rVV10": -0.85, "rev-vdW-DF2": -0.76, "optB88-vdW": -1.11, "HSE06-D3(BJ)": -0.95, "ωB97M-V": -0.99}, {"member": "HfCp₂Me₂ [bis(cyclopentadienyl)dimethylhafnium]", "rev-vdW-DF2": -0.7, "optB88-vdW": -1.03, "HSE06-D3(BJ)": -0.86, "ωB97M-V": -0.89}, {"member": "HfI₄ [hafnium tetraiodide]", "r²SCAN+rVV10": -0.7, "rev-vdW-DF2": -0.48, "optB88-vdW": -0.8, "HSE06-D3(BJ)": -1.02, "ωB97M-V": -0.97}, {"member": "InCp [(cyclopentadienyl)indium]", "rev-vdW-DF2": -0.54, "optB88-vdW": -0.76, "HSE06-D3(BJ)": -0.66, "ωB97M-V": -0.67}, {"member": "InMe₃ [trimethylindium]", "r²SCAN+rVV10": -0.72, "rev-vdW-DF2": -0.54, "optB88-vdW": -0.76, "HSE06-D3(BJ)": -0.71}, {"member": "Ir(MeCp)(chd) [(1,3-cyclohexadiene)(methylcyclopentadienyl)iridium]", "r²SCAN+rVV10": -0.71, "rev-vdW-DF2": -0.63, "optB88-vdW": -0.94, "ωB97M-V": -0.81}, {"member": "Ir(acac)₃ [tris(acetylacetonato)iridium]", "r²SCAN+rVV10": -0.8, "rev-vdW-DF2": -0.69, "optB88-vdW": -1.14, "HSE06-D3(BJ)": -0.9, "ωB97M-V": -0.93}, {"member": "Mn(iPr-amd)₂ [bis(N,N'-diisopropylacetamidinato)manganese]", "r²SCAN+rVV10": -0.9, "rev-vdW-DF2": -0.81, "optB88-vdW": -1.32, "HSE06-D3(BJ)": -0.96, "ωB97M-V": -1.04}, {"member": "Mo(CO)₆ [hexacarbonylmolybdenum]", "r²SCAN+rVV10": -0.6, "rev-vdW-DF2": -0.5, "optB88-vdW": -0.8, "HSE06-D3(BJ)": -0.69, "ωB97M-V": -0.66}, {"member": "Mo(C₆H₆)₂ [bis(benzene)molybdenum]", "r²SCAN+rVV10": -0.71, "rev-vdW-DF2": -0.64, "optB88-vdW": -0.94, "ωB97M-V": -0.8}, {"member": "Mo(MeCp)(CO)₂(NO) [dicarbonyl(methylcyclopentadienyl)(nitrosyl)molybdenum]", "r²SCAN+rVV10": -0.72, "rev-vdW-DF2": -0.66, "optB88-vdW": -0.95, "HSE06-D3(BJ)": -0.8}, {"member": "Mo(NtBu)₂(NMe₂)₂ [bis(tert-butylimido)bis(dimethylamido)molybdenum]", "r²SCAN+rVV10": -0.75, "rev-vdW-DF2": -0.65, "optB88-vdW": -1.05, "HSE06-D3(BJ)": -0.84, "ωB97M-V": -0.86}, {"member": "Mo(PhEt)₂ [bis(ethylbenzene)molybdenum]", "r²SCAN+rVV10": -0.87, "optB88-vdW": -1.17, "HSE06-D3(BJ)": -0.94, "ωB97M-V": -0.99}, {"member": "MoCl₅ [molybdenum pentachloride]", "r²SCAN+rVV10": -0.66, "optB88-vdW": -0.86, "HSE06-D3(BJ)": -0.81}, {"member": "MoCp₂H₂ [bis(cyclopentadienyl)dihydridomolybdenum]", "r²SCAN+rVV10": -0.71, "rev-vdW-DF2": -0.67, "optB88-vdW": -0.93, "HSE06-D3(BJ)": -0.81}, {"member": "MoF₆ [molybdenum hexafluoride]", "r²SCAN+rVV10": -0.41, "rev-vdW-DF2": -0.32, "optB88-vdW": -0.52, "HSE06-D3(BJ)": -0.45}, {"member": "MoOCl₄ [tetrachlorooxomolybdenum]", "r²SCAN+rVV10": -0.63, "rev-vdW-DF2": -0.54, "optB88-vdW": -0.81, "HSE06-D3(BJ)": -0.75}, {"member": "MoOF₄ [tetrafluorooxomolybdenum]", "r²SCAN+rVV10": -0.84, "rev-vdW-DF2": -0.63, "optB88-vdW": -0.82, "ωB97M-V": -0.82}, {"member": "MoO₂Br₂ [dibromodioxomolybdenum]", "r²SCAN+rVV10": -0.55, "rev-vdW-DF2": -0.47, "optB88-vdW": -0.69, "HSE06-D3(BJ)": -0.72, "ωB97M-V": -0.57}, {"member": "MoO₂Cl₂ [dichlorodioxomolybdenum]", "r²SCAN+rVV10": -0.51, "rev-vdW-DF2": -0.35, "optB88-vdW": -0.53, "HSE06-D3(BJ)": -0.57, "ωB97M-V": -0.51}, {"member": "Ni(dmap)₂ [bis(1-dimethylamino-2-propoxo)nickel]", "r²SCAN+rVV10": -0.94, "optB88-vdW": -1.22, "HSE06-D3(BJ)": -0.97, "ωB97M-V": -1.06}, {"member": "NiCp₂ [bis(cyclopentadienyl)nickel]", "r²SCAN+rVV10": -0.69, "rev-vdW-DF2": -0.63, "optB88-vdW": -0.9, "HSE06-D3(BJ)": -0.76, "ωB97M-V": -0.77}, {"member": "Ru(C₆H₆)(chd) [(benzene)(1,3-cyclohexadiene)ruthenium]", "r²SCAN+rVV10": -0.71, "rev-vdW-DF2": -0.59, "optB88-vdW": -0.91, "ωB97M-V": -0.82}, {"member": "Ru(EtCp)(NC₄H₄) [(ethylcyclopentadienyl)(pyrrolyl)ruthenium]", "rev-vdW-DF2": -0.64, "optB88-vdW": -0.97, "ωB97M-V": -0.84}, {"member": "Ru(EtCp)(dmpd) [(2,4-dimethylpentadienyl)(ethylcyclopentadienyl)ruthenium]", "rev-vdW-DF2": -0.71, "optB88-vdW": -1.05, "HSE06-D3(BJ)": -0.86, "ωB97M-V": -0.91}, {"member": "Ru(EtCp)₂ [bis(ethylcyclopentadienyl)ruthenium]", "r²SCAN+rVV10": -0.76, "rev-vdW-DF2": -0.68, "optB88-vdW": -1.03, "HSE06-D3(BJ)": -0.84, "ωB97M-V": -0.88}, {"member": "Ru(acac)₂(CO)₂ [bis(acetylacetonato)dicarbonylruthenium]", "r²SCAN+rVV10": -0.73, "rev-vdW-DF2": -0.63, "optB88-vdW": -1.0, "ωB97M-V": -0.84}, {"member": "Ru(acac)₃ [tris(acetylacetonato)ruthenium]", "r²SCAN+rVV10": -0.84, "optB88-vdW": -1.18, "HSE06-D3(BJ)": -0.95}, {"member": "Ru(chd)(CO)₃ [tricarbonyl(1,3-cyclohexadiene)ruthenium]", "r²SCAN+rVV10": -0.69, "rev-vdW-DF2": -0.57, "optB88-vdW": -0.9, "HSE06-D3(BJ)": -0.73, "ωB97M-V": -0.76}, {"member": "Ru(cymene)(chd) [(1,3-cyclohexadiene)(p-cymene)ruthenium]", "r²SCAN+rVV10": -0.9, "optB88-vdW": -1.2, "HSE06-D3(BJ)": -0.96, "ωB97M-V": -1.06}, {"member": "Ru(dmbd)(CO)₃ [tricarbonyl(2,3-dimethylbutadiene)ruthenium]", "r²SCAN+rVV10": -0.65, "rev-vdW-DF2": -0.57, "optB88-vdW": -0.86, "HSE06-D3(BJ)": -0.7, "ωB97M-V": -0.72}, {"member": "RuCpEt(CO)₂ [dicarbonyl(cyclopentadienyl)(ethyl)ruthenium]", "r²SCAN+rVV10": -0.7, "rev-vdW-DF2": -0.67, "optB88-vdW": -0.95, "HSE06-D3(BJ)": -0.81, "ωB97M-V": -0.77}, {"member": "RuCp₂ [bis(cyclopentadienyl)ruthenium]", "r²SCAN+rVV10": -0.69, "rev-vdW-DF2": -0.64, "optB88-vdW": -0.9, "ωB97M-V": -0.77}, {"member": "RuO₄ [ruthenium tetroxide]", "r²SCAN+rVV10": -0.49, "rev-vdW-DF2": -0.37, "optB88-vdW": -0.57, "HSE06-D3(BJ)": -0.52}, {"member": "Si(NCO)₄ [tetrakis(isocyanato)silane]", "r²SCAN+rVV10": -0.92, "optB88-vdW": -1.1, "HSE06-D3(BJ)": -0.92, "ωB97M-V": -0.97}, {"member": "Si(OH)(OtBu)₃ [tris(tert-butoxy)(hydroxy)silane]", "r²SCAN+rVV10": -0.93, "rev-vdW-DF2": -0.87, "optB88-vdW": -1.3, "HSE06-D3(BJ)": -1.0, "ωB97M-V": -1.03}, {"member": "SiH(NMe₂)₃ [tris(dimethylamino)silane]", "r²SCAN+rVV10": -0.7, "rev-vdW-DF2": -0.63, "optB88-vdW": -0.98, "HSE06-D3(BJ)": -0.76, "ωB97M-V": -0.81}, {"member": "SiH₂(NEt₂)₂ [bis(diethylamino)silane]", "r²SCAN+rVV10": -0.72, "rev-vdW-DF2": -0.64, "optB88-vdW": -1.01, "HSE06-D3(BJ)": -0.75, "ωB97M-V": -0.82}, {"member": "SiH₂I₂ [diiodosilane]", "r²SCAN+rVV10": -0.51, "rev-vdW-DF2": -0.48, "optB88-vdW": -0.68, "HSE06-D3(BJ)": -0.7, "ωB97M-V": -0.6}, {"member": "Si₂Cl₆ [hexachlorodisilane]", "r²SCAN+rVV10": -0.57, "rev-vdW-DF2": -0.51, "optB88-vdW": -0.81, "HSE06-D3(BJ)": -0.69, "ωB97M-V": -0.66}, {"member": "Ta(NMe₂)₅ [pentakis(dimethylamido)tantalum]", "r²SCAN+rVV10": -0.7, "rev-vdW-DF2": -0.61, "optB88-vdW": -1.0, "ωB97M-V": -0.82}, {"member": "Ta(NtBu)(NMe₂)₃ [(tert-butylimido)tris(dimethylamido)tantalum]", "r²SCAN+rVV10": -0.76, "rev-vdW-DF2": -0.69, "optB88-vdW": -1.07, "HSE06-D3(BJ)": -0.89, "ωB97M-V": -0.87}, {"member": "TaCl₅ [tantalum pentachloride]", "r²SCAN+rVV10": -0.85, "rev-vdW-DF2": -0.63, "optB88-vdW": -0.92, "HSE06-D3(BJ)": -0.94, "ωB97M-V": -0.97}, {"member": "TiBr₄ [titanium tetrabromide]", "r²SCAN+rVV10": -0.5, "rev-vdW-DF2": -0.44, "optB88-vdW": -0.7, "HSE06-D3(BJ)": -0.73, "ωB97M-V": -0.59}, {"member": "TiI₄ [titanium tetraiodide]", "r²SCAN+rVV10": -0.56, "rev-vdW-DF2": -0.51, "optB88-vdW": -0.77, "HSE06-D3(BJ)": -0.82, "ωB97M-V": -0.66}, {"member": "W(CO)₆ [hexacarbonyltungsten]", "r²SCAN+rVV10": -0.61, "rev-vdW-DF2": -0.51, "optB88-vdW": -0.8, "HSE06-D3(BJ)": -0.71, "ωB97M-V": -0.67}, {"member": "WCl₅ [tungsten pentachloride]", "r²SCAN+rVV10": -0.86, "rev-vdW-DF2": -0.65, "optB88-vdW": -0.94, "HSE06-D3(BJ)": -0.98}, {"member": "WF₆ [tungsten hexafluoride]", "r²SCAN+rVV10": -0.41, "rev-vdW-DF2": -0.31, "optB88-vdW": -0.51, "HSE06-D3(BJ)": -0.47, "ωB97M-V": -0.39}, {"member": "Y(MeCp)₃ [tris(methylcyclopentadienyl)yttrium]", "r²SCAN+rVV10": -0.94, "rev-vdW-DF2": -0.86, "optB88-vdW": -1.27, "HSE06-D3(BJ)": -1.03, "ωB97M-V": -1.08}, {"member": "ZnEt₂ [diethylzinc]", "optB88-vdW": -0.9, "HSE06-D3(BJ)": -0.77, "ωB97M-V": -0.84}, {"member": "Zr(NMe₂)₄ [tetrakis(dimethylamido)zirconium]", "r²SCAN+rVV10": -0.77, "rev-vdW-DF2": -0.69, "optB88-vdW": -1.04, "HSE06-D3(BJ)": -0.84, "ωB97M-V": -0.85}, {"member": "ZrCl₄ [zirconium tetrachloride]", "r²SCAN+rVV10": -0.93, "rev-vdW-DF2": -0.71, "optB88-vdW": -0.99, "HSE06-D3(BJ)": -0.98, "ωB97M-V": -1.06}, {"member": "ZrCp(NMe₂)₃ [(cyclopentadienyl)tris(dimethylamido)zirconium]", "rev-vdW-DF2": -0.7, "optB88-vdW": -1.04, "HSE06-D3(BJ)": -0.85, "ωB97M-V": -0.83}]}, {"quantity": "the energy of the fastest reaction's top on the layer with one molecule missing, from the reactants, in eV"}]}